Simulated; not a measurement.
{"formula": "Ra2EuTeO6", "space_group": "Fm-3m", "property": "relaxed structure and formation energy", "method": {"name": "r²SCAN", "program": "dft", "known_error": "On oxides and halides in our tests, it missed measured formation enthalpies by 0.07 eV per atom and volumes by 1% on average."}, "notes": ["DFT took every step of the relaxation. No distortion of lower symmetry was looked for, except any that an order of spins or orbitals brings, so the crystal may be unstable against one.", "The values with spin–orbit coupling rest on a further run, with no atom moved and the spins started along c. All the others leave it out.", "The hull is built from a list of measured and predicted phases of these elements, in the same method. Most of those were relaxed by a learned potential and then loosely by DFT, which in a few left the potential's cell as it was.", "Nearly all the compounds of Ra from which the hull is built are copies of like elements' compounds, so a missing competing phase is likelier than usual.", "r²SCAN can make the volume of a compound of divalent Eu 5% too small.", "Radium has no stable isotope, so this crystal is radioactive.", "r²SCAN can choose the wrong magnetic order in a metal."], "caution": "Some of these results are doubtful; see the notes after them.", "structure": {"cell": {"a": 8.69}, "sites": [["Ra", "8c", 0.25, 0.25, 0.25], ["Eu", "4a", 0, 0, 0], ["Te", "4b", 0.5, 0.5, 0.5], ["O", "24e", 0.2739, 0, 0]], "relaxed_in": "r²SCAN", "before_relaxation": {"source": "a guess, made by putting other elements into another crystal's structure, with its cell estimated from like compounds, by learned potentials and a fit to DFT's volumes", "space_group": "R-3", "cell": {"a": 6.186, "c": 14.879}, "sites": [["Ra", "6c", 0, 0, 0.2515], ["Eu", "3a", 0, 0, 0], ["Te", "3b", 0, 0, 0.5], ["O", "18f", 0.035, 0.474, 0.2429]]}}, "values": {"formation_energy_eV_per_atom": -2.503, "energy_above_hull_meV_per_atom": 0, "cohesive_energy_eV_per_atom": 4.95, "band_gap_eV": 0.0, "states_at_fermi_level_per_eV_per_atom": null, "unenhanced_sommerfeld_coefficient_mJ_per_K2_per_mol_of_atoms": null, "density_g_per_cm3": 8.38, "volume_Å3_per_atom": 16.41, "magnetic_order": "ferromagnetic", "kind_of_order_is_decided_in_this_method": false, "net_moment_μB_per_formula_unit": 7.0, "formation_energy_with_spin_orbit_eV_per_atom": -2.495, "band_gap_with_spin_orbit_eV": 0.0, "states_at_fermi_level_with_spin_orbit_per_eV_per_atom": null, "dimensions_of_bonding": 3, "is_polar": false, "nearest_neighbours_Å": {"Te–O": 1.96, "Eu–O": 2.38, "Ra–O": 3.08}, "neighbours": {"Ra": "12 O at 3.08 Å [RaO₁₂ cuboctahedron]", "Eu": "6 O at 2.38 Å [EuO₆ octahedron]", "Te": "6 O at 1.96 Å [TeO₆ octahedron]", "O": "1 Te at 1.96 Å, 1 Eu at 2.38 Å and 4 Ra at 3.08 Å"}, "shortest_distances_of_other_pairs_Å": {"Ra–Eu": 3.76}, "lowest_mixture_of_other_formulas": [{"formula": "Ra3TeO6", "space_group": "P2_1/c", "share_of_atoms": 0.583, "formation_energy_eV_per_atom": -2.363, "structure_is_by_analogy": true}, {"formula": "Eu6TeO12", "space_group": "R-3", "share_of_atoms": 0.317, "formation_energy_eV_per_atom": -2.841, "structure_is_by_analogy": true}, {"formula": "RaTeO3", "space_group": "P2_1/m", "share_of_atoms": 0.083, "formation_energy_eV_per_atom": -2.048, "structure_is_by_analogy": true}, {"formula": "RaTe", "space_group": "Fm-3m", "share_of_atoms": 0.017, "formation_energy_eV_per_atom": -2.006, "structure_is_by_analogy": true}], "energy_above_that_mixture_meV_per_atom": -21}, "notes_on_the_results": {"notes": ["The crystal's relaxation began in space group R-3 with 10 atoms in the primitive cell, and ended within 0.03 Å of the higher symmetry of space group Fm-3m.", "Through its 12 O, Ra shares faces with 6 Ra, 4 Eu and 4 Te, and corners with 12 Ra. Through its 6 O, Eu shares faces with 8 Ra, and corners with 6 Te. Through its 6 O, Te shares faces with 8 Ra, and corners with 6 Eu.", "The formation energy is relative to bcc Ra, distorted bcc Eu (antiferromagnetic in r²SCAN), trigonal Te and O₂ molecules.", "No other structure of this formula was found to lie lower.", "The relaxed crystal is itself among the listed phases, one built by analogy with a form of Ba₂CaTeO₆.", "The magnetic order is undecided, since the lowest states are too close to rank with confidence.", "It has no gap, as the valence and conduction bands overlap, by at least 0.04 eV. r²SCAN puts europium's filled 4f states too high, which often closes a gap, and then makes its magnetic order unreliable. In that functional the crystal's electrons nearly fill whole bands, so the real one may well be a semiconductor.", "With spin–orbit coupling it has no gap, as the valence and conduction bands, of both spins together, overlap by at least 0.16 eV. Without it there is none, as they overlap by at least 0.04 eV. The two overlaps come from different k-points, so a change in them needn't all be the coupling's.", "No value is given for the states at the Fermi level or the Sommerfeld coefficient, since the states vary too steeply with energy there for an average to describe them."]}, "run_times": {"relaxation_and_ground_state": ["r²SCAN single point, 3 runs (10 atoms, spin-polarised): from 23 s (5×5×5 k-mesh, light settings) to 46 s (4×4×4 k-mesh) on 4 vCPUs, summing to 1.7 min.", "r²SCAN single point, 4 runs (spin-polarised, light settings): from 31 s (10 atoms, 5×5×5 k-mesh) to 51 s (20 atoms, 108 k-points) on 16 vCPUs (Intel Xeon), summing to 2.7 min.", "r²SCAN relaxation, 5 runs (spin-polarised): from 34 s (10 atoms, 6×6×6 k-mesh, 2 steps) to 9.1 min (20 atoms, 108 k-points, 11 steps) on 16 vCPUs, summing to 17 min.", "r²SCAN single point with band energies, 2 runs (10 atoms, 8×8×8 k-mesh, spin-polarised): 68 s (bands at 246 k-points) and 79 s (bands at 35 k-points) on 16 vCPUs (Intel Xeon).", "r²SCAN single point with density of states (10 atoms, 5×5×5 k-mesh, 10×10×10 k-mesh for the density of states, spin-polarised): 17 s on 16 vCPUs (AMD EPYC).", "r²SCAN+SOC single point with density of states (10 atoms, 5×5×5 k-mesh, 10×10×10 k-mesh for the density of states): 7.2 min on 16 vCPUs (Intel Xeon).", "r²SCAN+SOC single point with band energies (10 atoms, 5×5×5 k-mesh, bands at 12 k-points): 3.8 min on 16 vCPUs (Intel Xeon).", "Together these used 9.1 vCPU-hours."]}}